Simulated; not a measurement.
{"series": "Ordered monolayers: R = 1H,1H,2H,2H-perfluorodecyl; bare CoSi₂(111), ending in a Si–Co–Si trilayer; 3.28 molecules per nm²", "what_changes": "the head", "about": "These values are gathered from the members' own records, and the series may have further members that aren't given here. A pair of members is compared in the methods that have both. The methods disagree on it if two put it in opposite orders, each by more than any stated margin, and it's otherwise too close to tell if one is within that margin. Signs are counted likewise. A percentage is null where the mean size is within the margin. Agreement between methods doesn't show that they're right.", "quantities": [{"quantity": "the energy of the equation, per molecule, in eV", "methods_and_checks": ["Plane-wave PAW DFT in VASP 6.6.1, at 0 K with no vibrations. rev-vdW-DF2 relaxed the structures, and r²SCAN+rVV10, optB88-vdW and BEEF-vdW are single points on those. These calculations missed our marks against measured monolayers, as their changes of work function are off by 69 to 87%, mostly too negative, and their energies are unchecked. A second, harder search of 55 random layers found a packing over 0.1 eV lower for 3 of them, by up to 0.3 eV (16%). It moved their changes of work function, which depend strongly on the packing, by about 0.14 eV (12%) on average, and by up to 1.6 eV."], "members": [{"member": "R–COOH → RCOO* + ½ H₂", "rev-vdW-DF2": -1.7, "r²SCAN+rVV10": -2.05, "optB88-vdW": -2.16, "BEEF-vdW": -1.72}, {"member": "R–NH₂ → RNH₂*", "rev-vdW-DF2": -1.43, "r²SCAN+rVV10": -1.73, "optB88-vdW": -1.83, "BEEF-vdW": -1.32}, {"member": "R–PO(OH)₂ → RPO₃H* + ½ H₂", "note": "A proton has passed between the cell's heads, which hold 0 and 2 acidic H, so the equation gives only their average form. One of the face's Co has moved by 1.0 Å under the layer, and the values include that change of the face.", "rev-vdW-DF2": -2.57, "r²SCAN+rVV10": -3.14, "optB88-vdW": -2.98, "BEEF-vdW": -2.43}, {"member": "R–SH → RS* + ½ H₂", "rev-vdW-DF2": -2.0, "r²SCAN+rVV10": -2.34, "optB88-vdW": -2.37, "BEEF-vdW": -1.88}], "agreement": {"margin": 0.1, "all methods": {"on_each_member's_sign": {"agree": 4, "disagree": 0}, "on_each_pair's_order": {"agree": 6, "disagree": 0}}, "r²SCAN+rVV10 against rev-vdW-DF2": {"on_each_member's_sign": {"agree": 4, "disagree": 0}, "on_each_pair's_order": {"agree": 6, "disagree": 0}, "mean_difference": -0.39, "mean_absolute_difference_as_percent_of_the_mean_size": 20.3, "mean_absolute_difference_in_changes_between_members_as_percent_of_their_mean_size": 22.0}, "optB88-vdW against rev-vdW-DF2": {"on_each_member's_sign": {"agree": 4, "disagree": 0}, "on_each_pair's_order": {"agree": 6, "disagree": 0}, "mean_difference": -0.41, "mean_absolute_difference_as_percent_of_the_mean_size": 21.3, "mean_absolute_difference_in_changes_between_members_as_percent_of_their_mean_size": 7.5}, "BEEF-vdW against rev-vdW-DF2": {"on_each_member's_sign": {"agree": 4, "disagree": 0}, "on_each_pair's_order": {"agree": 6, "disagree": 0}, "mean_difference": 0.0875, "mean_absolute_difference_as_percent_of_the_mean_size": 5.1, "mean_absolute_difference_in_changes_between_members_as_percent_of_their_mean_size": 13.2}}}, {"quantity": "the change of work function, in eV", "methods_and_checks": ["Plane-wave PAW DFT in VASP 6.6.1, at 0 K with no vibrations. rev-vdW-DF2 relaxed the structures, and r²SCAN+rVV10, optB88-vdW and BEEF-vdW are single points on those. These calculations missed our marks against measured monolayers, as their changes of work function are off by 69 to 87%, mostly too negative, and their energies are unchecked. A second, harder search of 55 random layers found a packing over 0.1 eV lower for 3 of them, by up to 0.3 eV (16%). It moved their changes of work function, which depend strongly on the packing, by about 0.14 eV (12%) on average, and by up to 1.6 eV."], "members": [{"member": "R–COOH → RCOO* + ½ H₂", "rev-vdW-DF2": -0.34, "r²SCAN+rVV10": -0.55, "optB88-vdW": -0.3, "BEEF-vdW": -0.28}, {"member": "R–NH₂ → RNH₂*", "rev-vdW-DF2": -1.83, "r²SCAN+rVV10": -1.99, "optB88-vdW": -1.85, "BEEF-vdW": -1.83}, {"member": "R–PO(OH)₂ → RPO₃H* + ½ H₂", "note": "A proton has passed between the cell's heads, which hold 0 and 2 acidic H, so the equation gives only their average form. One of the face's Co has moved by 1.0 Å under the layer, and the values include that change of the face.", "rev-vdW-DF2": -1.05, "r²SCAN+rVV10": -1.23, "optB88-vdW": -1.03, "BEEF-vdW": -1.01}, {"member": "R–SH → RS* + ½ H₂", "rev-vdW-DF2": -0.08, "r²SCAN+rVV10": -0.19, "optB88-vdW": -0.05, "BEEF-vdW": -0.02}], "agreement": {"margin": 0.3, "all methods": {"on_each_member's_sign": {"agree": 2, "disagree": 0, "too_close_to_tell": 2}, "on_each_pair's_order": {"agree": 5, "disagree": 0, "too_close_to_tell": 1}}, "r²SCAN+rVV10 against rev-vdW-DF2": {"on_each_member's_sign": {"agree": 3, "disagree": 0, "too_close_to_tell": 1}, "on_each_pair's_order": {"agree": 5, "disagree": 0, "too_close_to_tell": 1}, "mean_difference": -0.165, "mean_absolute_difference_as_percent_of_the_mean_size": 20.0, "mean_absolute_difference_in_changes_between_members_as_percent_of_their_mean_size": 5.4}, "optB88-vdW against rev-vdW-DF2": {"on_each_member's_sign": {"agree": 2, "disagree": 0, "too_close_to_tell": 2}, "on_each_pair's_order": {"agree": 5, "disagree": 0, "too_close_to_tell": 1}, "mean_difference": 0.0175, "mean_absolute_difference_as_percent_of_the_mean_size": 3.3, "mean_absolute_difference_in_changes_between_members_as_percent_of_their_mean_size": 3.2}, "BEEF-vdW against rev-vdW-DF2": {"on_each_member's_sign": {"agree": 2, "disagree": 0, "too_close_to_tell": 2}, "on_each_pair's_order": {"agree": 5, "disagree": 0, "too_close_to_tell": 1}, "mean_difference": 0.04, "mean_absolute_difference_as_percent_of_the_mean_size": 4.8, "mean_absolute_difference_in_changes_between_members_as_percent_of_their_mean_size": 3.4}}}]}